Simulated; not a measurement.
{"formula": "K2Zr6O13", "space_group": "C2/m", "property": "Bader charges", "method": {"name": "r²SCAN, with Bader's analysis of the density", "program": "our DFT code", "known_error": "In our tests on over 100 crystals, our DFT code's and VASP's mean charges of an element differed by 0.01 e in the median, and by about 0.3 e at most, in perchlorates, where our DFT code's match a calculation with all the electrons."}, "notes": ["Sites are numbered by element in the order of the structure's list, and are given only where an element's atoms differ by 0.05 e or more.", "A Bader charge is not an oxidation state: in a salt it's usually smaller, and in an alloy it also counts how the atoms share the space.", "Our own script averages the atoms' charges, and gives any maximum of the density on a bond between two like atoms of a non-metal or metalloid to those atoms.", "The remaining notes are on the crystal's structure and ground state.", "The gap in r²SCAN is typically 20 to 30% too narrow, by our tests."], "structure": {"cell": {"a": 16.778, "b": 3.995, "c": 9.901, "beta": 98.94}, "sites": [["K", "4i", 0.4577, 0, 0.251], ["Zr", "4i", 0.1137, 0, 0.0929], ["Zr", "4i", 0.1682, 0, 0.434], ["Zr", "4i", 0.2291, 0, 0.7729], ["O", "2a", 0, 0, 0], ["O", "4i", 0.0752, 0, 0.2884], ["O", "4i", 0.1333, 0, 0.6162], ["O", "4i", 0.1603, 0, 0.9121], ["O", "4i", 0.2368, 0, 0.2453], ["O", "4i", 0.2931, 0, 0.5729], ["O", "4i", 0.3525, 0, 0.8823]], "relaxed_in": "r²SCAN", "starting_structure": "a guess, made by putting other elements into another crystal's structure, and relaxing or resizing it with learned potentials"}, "values": {"mean_charges_e": {"K": 0.88, "Zr": 2.64, "O": -1.35}, "charges_of_unlike_sites_e": {"Zr1": 2.67, "Zr2": 2.61, "Zr3": 2.63, "O1": -1.33, "O2": -1.33, "O3": -1.33, "O4": -1.31, "O5": -1.4, "O6": -1.4, "O7": -1.36}, "mean_basin_volumes_Å3": {"K": 20.9, "Zr": 10.6, "O": 16.5}}, "ground_state": {"method": "r²SCAN", "program": "our DFT code", "energy_above_hull_meV_per_atom": 35, "magnetic_order": "none"}, "notes_on_the_results": {"notes": ["The basins leave out 2% of the cell, where the density is under 0.001 electrons per bohr³."]}, "run_times": {"this_property": ["Our DFT code, r²SCAN single point with Bader charges (21 atoms, 120 k-points): 20 s on 16 vCPUs (Intel Xeon)."]}}